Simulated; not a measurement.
{"series": "Single impacts of Ar at 50 eV on Si(100)-(2×1), with one F on each dimer atom, along the normal", "what_changes": "the aim", "about": "These values are gathered from the members' own records, and the series may have further members that aren't given here. A pair of members is compared in the methods that have both. The methods disagree on it if two put it in opposite orders, each by more than any stated margin, and it's otherwise too close to tell if one is within that margin. Signs are counted likewise. A percentage is null where the mean size is within the margin. Agreement between methods doesn't show that they're right.", "quantities": [{"quantity": "the share of its energy that the projectile takes away, in %", "methods_and_checks": ["Each value is from one trajectory of a neutral atom into a slab at rest, by Born–Oppenheimer dynamics in VASP in the functional that is named. It hasn't been checked against measurements. The periodic cells are small, which can change what leaves and the damage. Such cells were tested against much larger ones with Ar, on a learned potential. Where either cell lost an atom off its top, both lost as many in about 70%. The counts of broken bonds differed by 28% of their mean. Bonds are judged by distance."], "members": [{"member": "a point 0.1 Å from the highest Si atom", "note": "In r²SCAN: The Ar is reflected, and keeps 1.08 eV (2.2% of its energy). Nothing else leaves within 463 fs. Once relaxed, atoms of the slab that have moved by over 1 Å: 1 F (it began 1.5 Å above the host's top). The furthest move is 5.58 Å. Bonds between its remaining atoms that are broken: 1 Si–F. New ones: 1 Si–F (1.97 Å).", "r²SCAN": 2.2}, {"member": "a point 0.1 Å from the highest atom, which is F", "note": "In r²SCAN: The Ar is reflected, and keeps 0.54 eV (1.1% of its energy). Nothing else leaves within 580 fs. Once relaxed, atoms of the slab that have moved by over 1 Å: 2 Si and 2 F (the deepest began 3.8 Å beneath the host's top). The furthest move is 14.61 Å. Bonds between its remaining atoms that are broken: 7 Si–Si and 1 Si–F. New ones: 12 Si–Si and 2 Si–F (1.65 to 2.65 Å). Its own record lists a doubt.", "r²SCAN": 1.1}, {"member": "a point 0.1 Å from the middle of the widest gap between the top atoms", "note": "In r²SCAN: The Ar hasn't left by the end, when it's 3.1 Å beneath the host's top, with 0.0 eV of kinetic energy. Knocked out through the back: Si. The impact reaches the slab's back, so the slab wasn't relaxed. Its own record lists a doubt.", "r²SCAN": 0.0}, {"member": "point 1 of an evenly scattered sequence", "note": "In r²SCAN: The Ar is still trapped at the end, and once relaxed lies 2.5 Å beneath the host's top, 2.58 Å from the nearest Si. Nothing leaves within 560 fs. Once relaxed, atoms of the slab that have moved by over 1 Å: 3 Si (the deepest began 3.8 Å beneath the host's top). The furthest move is 1.35 Å. Bonds between its remaining atoms that are broken: 3 Si–Si. New ones: 2 Si–Si (2.34 to 2.47 Å).", "r²SCAN": 0.0}, {"member": "point 2 of an evenly scattered sequence", "note": "In r²SCAN: The Ar is reflected, and keeps 3.10 eV (6.2% of its energy). Nothing else leaves within 546 fs. Once relaxed, atoms of the slab that have moved by over 1 Å: 5 Si and 2 F (the deepest began 1.2 Å beneath the host's top). The furthest move is 7.00 Å. Bonds between its remaining atoms that are broken: 7 Si–Si and 2 Si–F. New ones: 10 Si–Si and 3 Si–F (1.61 to 2.64 Å). Its own record lists a doubt.", "r²SCAN": 6.2}]}, {"quantity": "the projectile's greatest depth beneath the host's highest atom, in Å", "methods_and_checks": ["Each value is from one trajectory of a neutral atom into a slab at rest, by Born–Oppenheimer dynamics in VASP in the functional that is named. It hasn't been checked against measurements."], "members": [{"member": "a point 0.1 Å from the highest Si atom", "r²SCAN": -0.34}, {"member": "a point 0.1 Å from the highest atom, which is F", "note": "Its own record lists a doubt.", "r²SCAN": -0.82}, {"member": "a point 0.1 Å from the middle of the widest gap between the top atoms", "note": "Its own record lists a doubt.", "r²SCAN": 3.51}, {"member": "point 1 of an evenly scattered sequence", "r²SCAN": 4.61}, {"member": "point 2 of an evenly scattered sequence", "note": "Its own record lists a doubt.", "r²SCAN": 1.83}]}, {"quantity": "the greatest kinetic energy of any of the slab's atoms, in eV", "methods_and_checks": ["Each value is from one trajectory of a neutral atom into a slab at rest, by Born–Oppenheimer dynamics in VASP in the functional that is named. It hasn't been checked against measurements."], "members": [{"member": "a point 0.1 Å from the highest Si atom", "r²SCAN": 27.67}, {"member": "a point 0.1 Å from the highest atom, which is F", "note": "Its own record lists a doubt.", "r²SCAN": 25.75}, {"member": "a point 0.1 Å from the middle of the widest gap between the top atoms", "note": "Its own record lists a doubt.", "r²SCAN": 36.1}, {"member": "point 1 of an evenly scattered sequence", "r²SCAN": 26.3}, {"member": "point 2 of an evenly scattered sequence", "note": "Its own record lists a doubt.", "r²SCAN": 12.17}]}, {"quantity": "the potential energy at the step with the greatest force on the projectile, in eV", "methods_and_checks": ["Single points in VASP on structures from one r²SCAN trajectory for each member, counted from the slab at rest and the projectile far away. All the methods share those structures, and what an impact leaves is partly chance, so their agreement doesn't make a jump between members a trend. No such energy has been checked against a measurement."], "members": [{"member": "a point 0.1 Å from the highest Si atom", "r²SCAN": 15.79, "r²SCAN+rVV10": 15.65, "PBEsol": 14.99, "RPBE": 16.04}, {"member": "a point 0.1 Å from the highest atom, which is F", "note": "Its own record lists a doubt.", "r²SCAN": 22.13, "r²SCAN+rVV10": 21.99, "PBEsol": 21.24, "RPBE": 22.4}, {"member": "a point 0.1 Å from the middle of the widest gap between the top atoms", "note": "Its own record lists a doubt.", "r²SCAN": 24.22, "r²SCAN+rVV10": 24.05, "PBEsol": 23.18, "RPBE": 24.72}, {"member": "point 1 of an evenly scattered sequence", "r²SCAN": 23.48, "r²SCAN+rVV10": 23.28, "PBEsol": 22.31, "RPBE": 24.09}, {"member": "point 2 of an evenly scattered sequence", "note": "Its own record lists a doubt.", "r²SCAN": 19.64, "r²SCAN+rVV10": 19.45, "PBEsol": 18.3, "RPBE": 19.91}], "agreement": {"margin": 0.2, "all methods": {"on_each_member's_sign": {"agree": 5, "disagree": 0}, "on_each_pair's_order": {"agree": 10, "disagree": 0}}, "r²SCAN+rVV10 against r²SCAN": {"on_each_member's_sign": {"agree": 5, "disagree": 0}, "on_each_pair's_order": {"agree": 10, "disagree": 0}, "mean_difference": -0.168, "mean_absolute_difference_as_percent_of_the_mean_size": 0.8, "mean_absolute_difference_in_changes_between_members_as_percent_of_their_mean_size": 0.8}, "PBEsol against r²SCAN": {"on_each_member's_sign": {"agree": 5, "disagree": 0}, "on_each_pair's_order": {"agree": 10, "disagree": 0}, "mean_difference": -1.05, "mean_absolute_difference_as_percent_of_the_mean_size": 5.0, "mean_absolute_difference_in_changes_between_members_as_percent_of_their_mean_size": 6.6}, "RPBE against r²SCAN": {"on_each_member's_sign": {"agree": 5, "disagree": 0}, "on_each_pair's_order": {"agree": 10, "disagree": 0}, "mean_difference": 0.38, "mean_absolute_difference_as_percent_of_the_mean_size": 1.8, "mean_absolute_difference_in_changes_between_members_as_percent_of_their_mean_size": 4.6}}}, {"quantity": "the lasting energy of the relaxed slab and of all that left it, in eV", "methods_and_checks": ["Single points in VASP on structures from one r²SCAN trajectory for each member, counted from the slab at rest and the projectile far away. All the methods share those structures, and what an impact leaves is partly chance, so their agreement doesn't make a jump between members a trend. No such energy has been checked against a measurement. The periodic cells are small, which can change what leaves and the damage. Such cells were tested against much larger ones with Ar, on a learned potential. Where either cell lost an atom off its top, both lost as many in about 70%. The counts of broken bonds differed by 28% of their mean. Bonds are judged by distance."], "members": [{"member": "a point 0.1 Å from the highest Si atom", "note": "One k-point couples the damage to its periodic images, so each method's value includes +0.03 eV, by which a shifted 2×2 mesh changes r²SCAN's on the same structures.", "r²SCAN": 3.82, "r²SCAN+rVV10": 3.74, "PBEsol": 3.3, "RPBE": 3.75}, {"member": "a point 0.1 Å from the highest atom, which is F", "note": "One k-point couples the damage to its periodic images, so each method's value includes +1.10 eV, by which a shifted 2×2 mesh changes r²SCAN's on the same structures. Its own record lists a doubt.", "r²SCAN": 16.95, "r²SCAN+rVV10": 16.73, "PBEsol": 14.34, "RPBE": 15.48}, {"member": "a point 0.1 Å from the middle of the widest gap between the top atoms", "note": "The impact reaches the slab's back, so the slab wasn't relaxed. Its own record lists a doubt."}, {"member": "point 1 of an evenly scattered sequence", "note": "One k-point couples the damage to its periodic images, so each method's value includes +0.32 eV, by which a shifted 2×2 mesh changes r²SCAN's on the same structures.", "r²SCAN": 6.28, "r²SCAN+rVV10": 6.12, "PBEsol": 5.37, "RPBE": 6.07}, {"member": "point 2 of an evenly scattered sequence", "note": "One k-point couples the damage to its periodic images, so each method's value includes +0.77 eV, by which a shifted 2×2 mesh changes r²SCAN's on the same structures. Its own record lists a doubt.", "r²SCAN": 10.26, "r²SCAN+rVV10": 10.13, "PBEsol": 8.66, "RPBE": 9.53}], "agreement": {"margin": 0.3, "all methods": {"on_each_member's_sign": {"agree": 4, "disagree": 0}, "on_each_pair's_order": {"agree": 6, "disagree": 0}}, "r²SCAN+rVV10 against r²SCAN": {"on_each_member's_sign": {"agree": 4, "disagree": 0}, "on_each_pair's_order": {"agree": 6, "disagree": 0}, "mean_difference": -0.147, "mean_absolute_difference_as_percent_of_the_mean_size": 1.6, "mean_absolute_difference_in_changes_between_members_as_percent_of_their_mean_size": 1.0}, "PBEsol against r²SCAN": {"on_each_member's_sign": {"agree": 4, "disagree": 0}, "on_each_pair's_order": {"agree": 6, "disagree": 0}, "mean_difference": -1.41, "mean_absolute_difference_as_percent_of_the_mean_size": 15.1, "mean_absolute_difference_in_changes_between_members_as_percent_of_their_mean_size": 16.0}, "RPBE against r²SCAN": {"on_each_member's_sign": {"agree": 4, "disagree": 0}, "on_each_pair's_order": {"agree": 6, "disagree": 0}, "mean_difference": -0.62, "mean_absolute_difference_as_percent_of_the_mean_size": 6.6, "mean_absolute_difference_in_changes_between_members_as_percent_of_their_mean_size": 10.9}}}]}